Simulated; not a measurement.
{"film": "amorphous In–Ga–Zn oxide (In:Ga:Zn = 4:1:1)", "defect": "an oxygen vacancy", "series": "Oxygen vacancies in amorphous In–Ga–Zn oxide (In:Ga:Zn = 4:1:1), from site to site", "method": "Plane-wave PAW DFT in our DFT code, at the one k-point (¼, ¼, ¼) and at the film's own fixed lattice. r²SCAN found the structures, with the middle of a smooth cutoff at 330 eV in the searches and then at 540 eV. HSE06, DD-PBE0 and HISS are single points at those structures, at 510 eV. DD-PBE0 has 1/ε∞ = 0.257 of exact exchange, by the film's calculated ε∞, and HISS is a double range-separated hybrid. An even number of electrons was relaxed without spin, and then tested for a lower magnetic state in r²SCAN, but in the hybrids only at saddles with a narrow gap. \"HSE06, relaxed\" is no single point, but has each structure converged again in HSE06. At each charge DFT relaxed starting structures about the site, and for a full shell that stayed there a learned potential proposed more. The lowest form at the site was taken, which needn't be the lowest in the cell. Where hops were searched, it then settled, step by step, into any lower minimum that it reaches with its electrons kept, either over less than 0.2 eV or, if that minimum is no hop away, by a way no higher than its lowest hop. Values are for the settled form unless they say otherwise. A vacancy lies at that O site of the perfect film which is left over when all O are matched to those by the least movement, so it can move while trapped electrons stay on some of the same metals. An ionised one often settles at another site, and its main level then includes that move. Annealing, which wasn't done, would let an ionised one find lower sites and the glass close up further about it, and so raise its levels. A hop moves an O or H by over 1.5 Å to another site, or changes what an H is bonded to. It keeps any trapped electrons at every minimum and saddle on its way, and in r²SCAN has a barrier back of at least 0.15 eV. Its barrier is r²SCAN's highest saddle over the start, with no zero-point energy or correction for images. Where it has several, those within 0.1 eV of that one were tested too, and some lower ones, as where its prefactor is large. Its rate adds the waiting time over any of them that lengthens the wait by a quarter or more in some method. An untested one may still be the slowest. A rate is along that one way, and counts no time in any minimum but the start. A hop's end may fall further. A single hop may be undone, so these aren't the activation energies of diffusion. Climbing-image nudged elastic bands (NEBs) ran towards the likeliest neighbouring minima. A saddle was sought at each hump, and any that converged was relaxed down both sides, until saddles, or NEBs with no hump, joined the two ends, or a few rounds had run. The lowest hops found are given, with each sort of end in turn. Rates are from harmonic transition-state theory with quantum modes and no thermal expansion, times Skodje and Truhlar's tunnelling factor for a parabolic barrier. A prefactor is one saddle's rate divided by exp(−barrier/kT), so it includes the zero-point energy, which the barrier leaves out. Every method's rate has r²SCAN's prefactor, in which any other mode within 15 cm⁻¹ of zero counts as 15. The modes are the whole cell's, at the lower cutoff. Structures and charges are r²SCAN's. In, Ga and Zn count as bonded to O within 2.65, 2.35 and 2.5 Å, and to H within 2.45, 2.2 and 2.25. A bond to O is broken or made if it passes that by 0.15 Å on both sides. Coordinates are in Å from the O, the vacant site, the H or the middle of two H.", "film's_making": "The film is modelled by 7 cubic, periodic and stoichiometric cells of 174 atoms, with no surface and no hydrogen of their own. A learned potential cooled each from a melt, at 10 K/ps from 1,900 to 700 K, at no pressure. 1 more of this film's cells was dropped for beginning to crystallise. r²SCAN relaxed the cells to zero pressure, though a cube keeps a shear stress of about 1 GPa, and aged them: it put a vacancy (neutral, and +2) or a proton at each O, or a hydride beside each metal atom, relaxed, undid that and relaxed again, and kept any form that was over 0.04 eV lower with no O–O or metal–metal bond. A wider search can still find lower ones. A sputtered or ALD film isn't made so, and its structure may differ.", "known_errors": "At 34 sites r²SCAN's search was repeated with twice the effort and another seed. Of their 50 lowest barriers, 37 stayed within 0.05 eV. The rest moved by a median of 24%, and three several-fold, mostly as the defect began in another form. At the full cutoff and with opposite finite differences, 12 hops' r²SCAN prefactors moved by 0.08 of a decade (root mean square; 20%), but the harmonic approximation itself wasn't tested. Converged again in cells eight times as large, in r²SCAN at the lower cutoff, 61 barriers moved by 0.10 eV (root mean square; 12% of their mean), and most where the defect rearranges the film widely. Nine more had saddles whose filled level lay over r²SCAN's conduction edge or within 0.3 eV of it, and at least four of those ionised. Even with their electrons kept at the defect, the nine fell by 25% on average (17% in HSE06 at those structures), and two by over 75%. At the same structures, 31 r²SCAN barriers differed in VASP by 0.05 eV (root mean square; 6%). Against the RPA at the same structures, 36 barriers of defects with H were on average 12% lower in r²SCAN, and 7 to 8% in HSE06 and DD-PBE0, while HISS's scattered by 12%. For 24 of bare vacancies, the root mean square difference was 5% in HSE06 and DD-PBE0, 10% in r²SCAN and 14% in HISS. ", "lab_check": "We found no measured barrier or rate that is known to be this defect's, so these values are unchecked. Models of films' anneals and transistors' drift that were built on like calculations have missed their tests against measurements.", "cell": {"atoms": "In48 Ga12 Zn12 O102", "side_Å": 13.17, "film's_density_g/cm³": 6.37}, "site": "cell 5, site 151 (In2Ga), an O that was chosen at random, apart from its cell's others", "charges": [{"charge": "+2", "start": {"vacant_O_site_in_the_perfect_film": {"its_metals_(and_how_many_O_each_has)": "Ga at 1.82 Å (4 O), In at 2.11 Å (5 O), In at 2.17 Å (6 O)", "Bader_charge_e": -1.31, "electron's_potential_energy_over_the_mean_at_O_eV": 0.29}}, "search": "11 relaxations at neighbouring places, 18 NEBs and 20 saddles", "hops": [{"hop": "the vacancy moves", "saddles_on_the_way": 1, "film's_change": {"furthest_move": "O by 1.83 Å", "move_over_0.5_Å": "7 O, 3 In and 3 Ga", "bonds_broken": "4 In–O and 3 Ga–O", "bonds_made": "5 In–O and 2 Ga–O"}, "saddle": {"its_unstable_mode_moves_most": "Ga", "moving_O's_metals": "In at 1.99 Å (4 O), In at 2.04 Å (5 O)", "atoms_within_3.5_Å_of_the_moving_O_xyz": "O 0.00 0.00 0.00; In -0.53 -1.56 -1.11; In -0.52 1.97 -0.12; Ga 1.41 0.33 1.95; O 0.65 1.93 1.72; O 1.65 -1.42 1.81; O -2.17 2.15 1.15; O 0.13 -1.18 -3.05; O 1.06 2.86 -1.22; O 2.55 -2.19 -0.95", "imaginary_wavenumber_cm⁻¹": 105}, "end": {"metals_about_the_emptied_site": "In2Ga"}, "end_over_the_start_eV": {"r²SCAN": -0.21, "HSE06": -0.28, "DD-PBE0": -0.29, "HISS": -0.43, "HSE06, relaxed": -0.28}, "barrier_eV": {"r²SCAN": 0.99, "HSE06": 0.98, "DD-PBE0": 0.98, "HISS": 0.99, "HSE06, relaxed": 0.96}, "barrier's_range_across_methods": {"eV": 0.03, "percent_of_their_mean": 3}, "zero-point_change_eV": -0.02, "rates": {"100 °C": {"prefactor_THz": 110.0, "log10_of_the_rate_per_second": {"r²SCAN": 0.7, "HSE06": 0.8, "DD-PBE0": 0.8, "HISS": 0.7, "HSE06, relaxed": 1.1}, "range_in_decades": 0.4}, "250 °C": {"prefactor_THz": 120.0, "log10_of_the_rate_per_second": {"r²SCAN": 4.6, "HSE06": 4.6, "DD-PBE0": 4.6, "HISS": 4.6, "HSE06, relaxed": 4.8}, "range_in_decades": 0.3}, "400 °C": {"prefactor_THz": 130.0, "log10_of_the_rate_per_second": {"r²SCAN": 6.7, "HSE06": 6.7, "DD-PBE0": 6.7, "HISS": 6.7, "HSE06, relaxed": 6.9}, "range_in_decades": 0.2}}}, {"hop": "the vacancy moves", "saddles_on_the_way": 2, "film's_change": {"furthest_move": "O by 2.00 Å", "move_over_0.5_Å": "7 O, 1 Ga, 1 Zn and 1 In", "bonds_broken": "3 In–O, 1 Ga–O and 2 Zn–O", "bonds_made": "2 In–O, 1 Ga–O and 1 Zn–O"}, "saddle": {"its_unstable_mode_moves_most": "O", "moving_O's_metals": "Ga at 1.83 Å (4 O), In at 2.14 Å (6 O)", "atoms_within_3.5_Å_of_the_moving_O_xyz": "O 0.00 0.00 0.00; Ga -0.48 -1.57 0.80; In 0.42 0.64 -2.00; O -1.55 -0.87 2.16; O 1.12 2.24 1.42; Ga -0.76 2.56 1.17; O -1.20 -2.72 -0.46; O 2.66 0.86 -1.45; O 0.93 -1.38 -2.69; In -2.89 0.93 -1.09; O -1.90 2.60 -0.29; In 2.13 0.61 2.38; O 0.55 2.81 -1.61; O -1.67 0.66 -2.76; O 0.42 -2.93 1.86", "imaginary_wavenumber_cm⁻¹": 86}, "end": {"metals_about_the_emptied_site": "In2Ga2"}, "end_over_the_start_eV": {"r²SCAN": 0.77, "HSE06": 0.81, "DD-PBE0": 0.82, "HISS": 0.87, "HSE06, relaxed": 0.82}, "barrier_eV": {"r²SCAN": 1.06, "HSE06": 1.1, "DD-PBE0": 1.11, "HISS": 1.15, "HSE06, relaxed": 1.11}, "barrier's_range_across_methods": {"eV": 0.09, "percent_of_their_mean": 8}, "zero-point_change_eV": -0.03, "other_saddles_that_slow_it": [{"over_r²SCAN's_highest_eV": {"r²SCAN": -0.21, "HSE06": -0.2, "DD-PBE0": -0.21, "HISS": -0.16}, "imaginary_wavenumber_cm⁻¹": 102, "zero-point_change_eV": -0.03, "prefactor_THz": {"100 °C": 22.0, "250 °C": 20.0, "400 °C": 19.0}}], "rates": {"100 °C": {"prefactor_THz": 130.0, "log10_of_the_rate_per_second": {"r²SCAN": -0.2, "HSE06": -0.8, "DD-PBE0": -0.9, "HISS": -1.5, "HSE06, relaxed": -0.9}, "range_in_decades": 1.2}, "250 °C": {"prefactor_THz": 130.0, "log10_of_the_rate_per_second": {"r²SCAN": 3.8, "HSE06": 3.5, "DD-PBE0": 3.4, "HISS": 2.9, "HSE06, relaxed": 3.4}, "range_in_decades": 0.9}, "400 °C": {"prefactor_THz": 120.0, "log10_of_the_rate_per_second": {"r²SCAN": 6.1, "HSE06": 5.8, "DD-PBE0": 5.7, "HISS": 5.3, "HSE06, relaxed": 5.7}, "range_in_decades": 0.8}}, "notes": ["Its rates count the other saddle given too, while the barrier and the prefactor beside them are those of r²SCAN's highest alone. A height over it is from single points at both saddles, as the search left them, with spin tested only at a narrow gap. Relaxed HSE06 takes HSE06's."]}, {"hop": "the vacancy moves", "saddles_on_the_way": 2, "film's_change": {"furthest_move": "O by 3.04 Å", "move_over_0.5_Å": "5 O, 1 Ga and 2 In", "bonds_broken": "5 In–O, 2 Ga–O and 1 Zn–O", "bonds_made": "5 In–O and 1 Ga–O"}, "saddle": {"its_unstable_mode_moves_most": "O", "moving_O's_metals": "Ga at 1.84 Å (4 O), In at 2.02 Å (5 O)", "atoms_within_3.5_Å_of_the_moving_O_xyz": "O 0.00 0.00 0.00; Ga -1.39 -1.17 -0.25; In 1.19 0.11 1.63; O -2.12 0.29 -1.21; Ga -1.89 1.89 -0.08; O -2.01 -1.40 1.48; O 1.62 0.46 -2.36; O 2.27 1.77 0.80; In -0.51 0.46 -2.95; O -0.36 0.57 2.97; O 2.07 -1.82 1.69; In 2.03 2.19 -1.30; Ga -2.09 0.17 2.52; O -1.54 -2.69 -1.25; O -0.86 3.29 0.68", "imaginary_wavenumber_cm⁻¹": 109}, "end": {"metals_about_the_emptied_site": "In3Ga"}, "end_over_the_start_eV": {"r²SCAN": 0.2, "HSE06": 0.09, "DD-PBE0": 0.09, "HISS": -0.06, "HSE06, relaxed": 0.09}, "barrier_eV": {"r²SCAN": 1.11, "HSE06": 1.06, "DD-PBE0": 1.07, "HISS": 1.03, "HSE06, relaxed": 1.05}, "barrier's_range_across_methods": {"eV": 0.08, "percent_of_their_mean": 7}, "zero-point_change_eV": 0.03, "rates": {"100 °C": {"prefactor_THz": 0.79, "log10_of_the_rate_per_second": {"r²SCAN": -3.1, "HSE06": -2.5, "DD-PBE0": -2.5, "HISS": -2.1, "HSE06, relaxed": -2.3}, "range_in_decades": 1.0}, "250 °C": {"prefactor_THz": 0.93, "log10_of_the_rate_per_second": {"r²SCAN": 1.3, "HSE06": 1.7, "DD-PBE0": 1.7, "HISS": 2.0, "HSE06, relaxed": 1.9}, "range_in_decades": 0.7}, "400 °C": {"prefactor_THz": 1.0, "log10_of_the_rate_per_second": {"r²SCAN": 3.7, "HSE06": 4.0, "DD-PBE0": 4.0, "HISS": 4.3, "HSE06, relaxed": 4.1}, "range_in_decades": 0.6}}}]}, {"charge": "0", "start": {"vacant_O_site_in_the_perfect_film": {"its_metals_(and_how_many_O_each_has)": "Ga at 1.82 Å (4 O), In at 2.11 Å (5 O), In at 2.17 Å (6 O)", "Bader_charge_e": -1.31, "electron's_potential_energy_over_the_mean_at_O_eV": 0.29}, "trapped_electrons": {"of_the_highest_filled_level": "Ga with 3 O has 22% (and gains 0.66 e), In with 4 O has 16% (and gains 0.48 e)", "closest_of_those_metals": "Ga–In at 2.73 Å, against 3.36 in the perfect film"}}, "search": "12 relaxations at neighbouring places, 14 NEBs and 17 saddles", "ionising": "It can give electrons to the conduction band. In r²SCAN the lowest such way found has its top 0.35 eV over the start. That is only an upper bound, and has no rate, since the band lies well over its true edge at this k-point.", "hops": "None with a converged saddle and its electrons trapped all the way was found within about 3.5 eV, which doesn't show that there is none."}], "note_on_the_runs": "A run of rough relaxations has up to four, with the time of all and the steps of the longest.", "run_times": ["rough r²SCAN relaxations of a search, in our DFT code, 6 runs (173 atoms): 314 to 447 s each on 8 vCPUs (AMD EPYC, Intel Xeon).", "rough r²SCAN bands, with their saddles and descents, in our DFT code, 32 runs (173 atoms): 203 to 1,742 s each on 8 vCPUs (AMD EPYC).", "r²SCAN saddle search and single point, in our DFT code, 4 runs (173 atoms): 292 to 346 s each on 8 vCPUs (AMD EPYC).", "single points in HSE06, DD-PBE0, HISS, with the search for lower states, in our DFT code, 6 runs (173 atoms): 42 to 49 s each on one H200.", "HSE06 saddle search and single point, in our DFT code, 3 runs (173 atoms): 34 to 45 s each on one H200.", "r²SCAN relaxation and single point, in our DFT code, 3 runs (173 atoms): 254 to 328 s each on 8 vCPUs (AMD EPYC).", "HSE06 relaxation and single point, in our DFT code, 3 runs (173 atoms): 22 to 31 s each on one H200.", "the whole cell's rough r²SCAN force constants, by finite differences, in our DFT code, 4 runs (173 atoms): 197 to 223 s each on one H200.", "the whole cell's rough r²SCAN force constants, by finite differences, in our DFT code (173 atoms): 192 s on one H100.", "single points in r²SCAN, HSE06, DD-PBE0, HISS, with the search for lower states, in our DFT code, 2 runs (173 atoms): 48 s each on one H100."]}